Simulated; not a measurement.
{"formula": "Ta6MnIn", "space_group": "Pm-3", "property": "magnetocrystalline anisotropy and orbital moments", "method": {"name": "r²SCAN with spin–orbit coupling, by second variation with a local stand-in for r²SCAN's exchange–correlation kernel in the spins' response", "program": "dft", "known_error": "We haven't tested its orbital moments against measurements."}, "notes": ["Orbital moments are means over a site's atoms, within atomic spheres, in second variation, and positive where parallel to the atom's spin.", "The finest k-mesh has 250 points, with 87 empty bands and a smearing of 0.1 eV.", "The remaining notes are on the crystal's structure and ground state.", "r²SCAN can give a metal moments that are too large, or that the real one lacks, and can choose the wrong order."], "structure": {"cell": {"a": 5.223}, "sites": [["Ta", "6f", 0.2445, 0, 0.5], ["Mn", "1a", 0, 0, 0], ["In", "1b", 0.5, 0.5, 0.5]], "relaxed_in": "r²SCAN", "starting_structure": "a guess, made by putting other elements into a known structure and scaling its cell"}, "values": {"anisotropy_constant_MJ_per_m3": null, "spin_magnetisation_T": 0.06, "orbital_moments_μB": {"spins along a": {"Ta": -0.037, "Mn": -0.033, "In": 0.003}}}, "ground_state": {"method": "r²SCAN", "program": "dft", "energy_above_hull_meV_per_atom": 67, "magnetic_order": "ferrimagnetic"}, "notes_on_the_results": {"notes": ["Spin–orbit coupling is added to the collinear state by second variation. In r²SCAN the spin moments within atomic spheres are Ta −0.21, Mn 3.22 μB.", "The crystal and its order are cubic, so to second order in the coupling no direction is favoured. The fourth-order constant that is left isn't calculated. In a metal it is usually some hundredths of a MJ/m³, but can be much more where an atom has a large orbital moment."]}, "run_times": {"this_property": ["r²SCAN single point with force-theorem magnetic anisotropy (8 atoms, 250 k-points, spin-polarised): 28 s on 4 vCPUs (AMD EPYC)."]}}